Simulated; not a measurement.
{"formula": "PtIr5S8", "space_group": "F-43m", "property": "plasma frequency and Fermi velocity", "method": {"name": "r²SCAN", "program": "The DFT code and BoltzTraP2 26.3.1", "known_error": "In our tests on 28 metals, its plasma frequencies missed the measured ones by 13% in the median and were mostly too high, most of all in the magnets Fe and FeSn, at 1.7 and 2.6 times the measured."}, "notes": ["BoltzTraP2 interpolated the bands from 550 irreducible k-points. The sums over the Fermi surface are at 300 K, without spin–orbit coupling. The plasma frequency is Drude's, unscreened. All electrons are taken to have one mean free path λ, which isn't calculated. Correlations that make electrons heavier are left out."], "structure": {"cell": {"a": 9.858}, "sites": [["Pt", "4a", 0, 0, 0], ["Ir", "4c", 0.25, 0.25, 0.25], ["Ir", "16e", 0.626, 0.626, 0.626], ["S", "16e", 0.3838, 0.3838, 0.3838], ["S", "16e", 0.8643, 0.8643, 0.8643]], "relaxed_in": "r²SCAN", "starting_structure": "a guess, made by putting other elements into a known structure and scaling its cell"}, "values": {"plasma_frequency_eV": 2.91, "rms_fermi_velocity_1e5_m_per_s": 3.03, "resistivity_times_mean_free_path_1e-16_ohm_m2": 19.4}, "ground_state": {"method": "r²SCAN", "program": "dft", "energy_above_hull_meV_per_atom": 121, "magnetic_order": "none"}, "notes_on_the_results": {"notes": ["On their own k-mesh, these sums have 0.60 states per eV and atom at the Fermi level."]}, "run_times": {"this_property": ["r²SCAN single point with band energies (14 atoms, 192 k-points, bands at 40 k-points): 26 s on 4 vCPUs (AMD EPYC).", "r²SCAN single point with band energies, 6 runs (14 atoms, 192 k-points): from 15 s (bands at 102 k-points) to 53 s (bands at 550 k-points) on 16 vCPUs (AMD EPYC), summing to 3.5 min.", "BoltzTraP2, band interpolation and Boltzmann transport, 4 runs (14 atoms): from 3 s (7 bands, 102 irreducible k-points) to 6 s (6 bands, 550 irreducible k-points) on 4 vCPUs (AMD EPYC), summing to 18 s.", "Together these used 59 vCPU-minutes."]}}